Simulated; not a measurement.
{"formula": "AcMgH5", "space_group": "Cmcm", "property": "band gap", "method": {"name": "HSE06, without phonons or spin–orbit coupling, but for the values that name the coupling", "program": "dft", "known_error": "In our tests on 150 semiconductors to which it gave 1 to 4 eV, HSE06 missed the measured gap by 0.3 eV on average, and was up to about 1 eV too narrow in ionic ones."}, "notes": ["HSE06's band edges were sought on its k-mesh, at points where the ground state's bands lie at or near their edges, and where its own levels pointed to a narrower gap. So a place that symmetry doesn't fix is usually taken from those bands, and is only rough.", "The change that spin–orbit coupling makes to the gap is from HSE06 made self-consistent with it.", "Coordinates of k are in the reciprocal axes of the conventional cell."], "structure": {"cell": {"a": 4.575, "b": 12.958, "c": 5.103}, "sites": [["Ac", "4c", 0, 0.1474, 0.25], ["Mg", "4c", 0, 0.4265, 0.25], ["H", "4c", 0, 0.8527, 0.25], ["H", "8e", 0.2442, 0, 0], ["H", "8f", 0, 0.3203, 0.51]], "relaxed_in": "r²SCAN", "starting_structure": "a guess, made by putting other elements into another crystal's structure, and relaxing or resizing it with learned potentials"}, "values": {"band_gap_eV": 2.71, "gap_type": "indirect", "valence_top_at": "near k = (0.14, 0.96, 0)", "conduction_bottom_at": "near k = (0.26, 0, 0)", "least_direct_gap_eV": 2.77, "least_direct_gap_at": "near k = (0.23, 0, 0)", "band_gap_with_spin_orbit_eV": 2.72, "least_direct_gap_with_spin_orbit_eV": 2.77}, "ground_state": {"method": "r²SCAN", "program": "dft", "energy_above_hull_meV_per_atom": 5, "band_gap_eV": 2.38, "band_gap_with_spin_orbit_eV": 2.39, "magnetic_order": "none"}, "run_times": {"this_property": ["HSE06 single point with band energies, 2 runs (14 atoms): 12 s (36 k-points, bands at 4 k-points) and 24 s (75 k-points, bands at 10 k-points) on 16 vCPUs (Intel Xeon).", "HSE06+SOC single point with band energies (14 atoms, 36 k-points, bands at 4 k-points): 7.5 min on 32 vCPUs (Intel Xeon).", "Together these used 4.2 vCPU-hours."]}}